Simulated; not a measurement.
{"material": "P-3m1 SiTe₂(10-10) on F-43m CdSe(110)", "family": "metals on semiconductors and insulators", "design": {"substrate": "CdSe F-43m", "film": "SiTe2", "fit": 1}, "method": "One abrupt interface between two stoichiometric slabs in vacuum, at 0 K, with the film strained to the substrate. Indices are on the axes of each space group's standard setting. Each crystal was relaxed beforehand in r²SCAN+rVV10 in VASP. The learned potential PET-MAD ranked its faces and endings, and with D3 chose the arrangement, and but for magnetic metals and some other magnets set the film's thinning and inner displacements and each slab's far face, which DFT holds as they are. r²SCAN+rVV10 in our DFT code (PAW, 480 eV, dipole correction) relaxed up to 6 Å on each side of the interface, and the same atoms of each slab alone, for up to three pairs of endings. The values are those of the pair with the highest work of separation less the cost of its two cuts, which is the potential's less what the bare slabs gain in DFT. Band edges are those of the unstrained bulk crystals in HSE06, plus any spin–orbit shift from r²SCAN in VASP, lined up by the atoms' potentials in each slab's middle, and followed to the interface along any field there.", "check_against_measurements": {"summary": "The barriers were compared with published measurements on 249 pairs, whatever face was measured and with a pair's two barriers related by its measured gap, and were 0.45 eV off for electrons and 0.53 for holes (root mean square), with the largest misses on wide gaps. Their differences between two substrates under one metal beat predicting none, though for electrons only narrowly without the gaps of over 5 eV, but those between two metals on one substrate didn't: they were 0.44 eV off against 0.38, though 70% of those measured at 0.2 eV or more had the right sign. The works were compared with those of 62 pairs, mostly from liquid drops on ceramics or glass and then raised by 28% (the median by which the solid metals' calculated surface energies exceed their liquids' measured surface tensions), and were 0.76 J/m² too high on average, most of all on nitrides, SiC and diamond, and their differences were worse than predicting none (1.04 against 0.54 J/m²). The dipole is unchecked. Where two metals' barriers were calculated to differ by 0.65 eV or more, the measured difference was typically a third of that, so a ranking of metals is the calculation's, and may not hold in real contacts. The 25 electron barriers that were calculated at 0.6 eV or less, with 1.5 eV or more for holes, were 0.5 eV too low on average. About a fifth of the library was added after this comparison: most of its magnets, ordered alloys and semimetals, every crystal of over 24 atoms, and those with Pr, Nd or a noble gas. Eleven electron barriers with those metals, seven of them Cr's, were then 0.77 eV off, or 0.43 without Cr on BN, which was 2.2 eV too low. Three more were stopped unfinished.", "properties": {"electron barrier": {"bar": "missed, with an error in a change of substrate of 0.63 eV, against a bar of 0.40 and 1.31 for predicting no change", "least_change_taken_as_resolved": "0.65 eV"}, "hole barrier": {"bar": "missed, with an error in a change of substrate of 0.80 eV, against a bar of 0.40 and 1.71 for predicting no change", "least_change_taken_as_resolved": "0.8 eV"}}, "failed": {"a barrier's change between two metals on one substrate": "an error of 0.44 eV, against a bar of 0.40 and 0.38 for predicting no change", "work of separation": "an error in a change of 1.04 J/m², against a bar of 0.45 and 0.54 for predicting no change"}}, "known_limit": "Against measurements of liquid metals on crystals with a gap, this method's works of separation did worse than predicting no change. They are those of ideal, clean faces, and can be many times the measured ones, above all on diamond, SiC and nitrides. Our DFT code often warns that a k-mesh, which is shifted off Γ, lacks the crystal's symmetry. For 107 bulk crystals with that warning, the HSE06 gaps were within 0.1 eV of VASP's. Its effect on the slabs is untested.", "warnings": ["Nothing tests how far the two crystals would react in time, or whether this interface could be grown. Other faces, endings or oxygen contents can give very different values."], "caution": "Some of these results are doubtful; see the notes after them.", "substrate": {"formula": "CdSe", "space_group": "F-43m", "lattice_lengths_A": [6.111, 6.111, 6.111], "face": "(110)", "cells_in_the_ending": 1, "outer_planes_before_relaxing": "CdSe, CdSe at 2.2 Å", "on_the_relaxed_bare_face": "each element's outermost atom lies at a depth of 0.0 Å for Se and 0.7 Å for Cd", "hse06_gap_eV": 1.39, "r2scan_rvv10_gap_without_spin_orbit_coupling_eV": 1.01, "spin_orbit_coupling_included": true, "bare_ionisation_energy_eV": 6.18, "bare_electron_affinity_eV": 4.79}, "film": {"formula": "SiTe2", "space_group": "P-3m1", "lattice_lengths_A": [3.786, 3.786, 6.783], "face": "(10-10)", "cells_in_the_ending": 1, "outer_planes_before_relaxing": "Te, Si at 1.1 Å, Te at 2.2 Å", "on_the_relaxed_bare_face": "each element's outermost atom lies at a depth of 0.0 Å for Te and 1.6 Å for Si", "note": "The lattice lengths are the unstrained crystal's, and the bare levels the strained film's.", "bare_work_function_eV": 4.73}, "fit": "5 cells of SiTe₂(10-10) on 5 of CdSe(110), with [2-423] along [1-11], in 132.0 Å² and 170 atoms; the film is strained by +5.0% and −2.0% in the plane and −0.2% along its normal", "values": {"electron_barrier_eV": 0.41, "hole_barrier_eV": 0.98, "work_of_separation_J_per_m2": 0.2, "shortest_distance_across_A": 2.88, "interface_dipole_eV": -0.47}, "standard_errors": {}, "definitions": {"electron_barrier_eV": "The substrate's conduction edge less the Fermi level.", "hole_barrier_eV": "The Fermi level less the substrate's valence edge.", "work_of_separation_J_per_m2": "The energy to part the interface into two relaxed slabs, with the film still strained.", "shortest_distance_across_A": "The shortest distance between an atom of the substrate and one of the film.", "interface_dipole_eV": "How far joining raises the film's levels against the substrate's, from where a common vacuum level puts them."}, "search": ["the learned potential PET-MAD, with D3's dispersion, relaxed 32 placings, and has a work of separation of 0.20 J/m² for this one", "CdSe ends, before relaxing and in one cell of its face, in CdSe, CdSe at 2.2 Å", "SiTe₂ ends, before relaxing and in one cell of its face, in Te, Si at 1.1 Å, Te at 2.2 Å"], "other_endings": [], "bonding": "shortest distance across 2.88 Å (Te–Se, the film's atom first); contacts within 1.17 times their covalent radii and 0.7 Å of both atoms' shortest: Te–Se 0.8 per nm² at 2.88 Å, Te–Cd 1.5 per nm² at 2.91–3.01 Å", "structure": {"cell_A": [[-8.642, 6.111, 0.0], [-4.321, -12.222, 0.0], [0.0, 0.0, 50.4]], "symbols": "Cd Se Cd Se Cd Se Cd Se Cd Se Cd Se Cd Se Cd Se Cd Se Cd Se Cd Se Cd Se Cd Se Cd Se Cd Se Cd Se Cd Se Cd Se Cd Se Cd Se Cd Se Cd Se Cd Se Cd Se Cd Se Cd Se Cd Se Cd Se Cd Se Cd Se Cd Se Cd Se Cd Se Cd Se Cd Se Cd Se Cd Se Cd Se Cd Se Cd Se Cd Se Cd Se Cd Se Cd Se Cd Se Cd Se Cd Se Cd Se Cd Se Cd Se Cd Se Cd Se Cd Se Cd Se Cd Se Te Si Te Te Si Te Te Si Te Te Si Te Te Si Te Te Si Te Te Si Te Te Si Te Te Si Te Te Si Te Te Si Te Te Si Te Te Si Te Te Si Te Te Si Te Te Si Te Te Si Te Te Si Te Te Si Te Te Si Te", "substrate_atoms": 110, "positions_from_the_learned_potential_A": [[-8.64, -5.63, 7.51], [-6.48, -4.42, 6.78], [-6.48, -3.04, 9.0], [-8.64, -1.51, 9.17], [-8.64, -6.07, 11.33], [-6.48, -4.54, 11.24], [-6.48, -3.06, 13.43], [-8.64, -1.53, 13.43], [-8.64, -6.11, 15.6], [-6.48, -4.58, 15.6], [-6.48, -3.06, 17.76], [-8.64, -1.53, 17.76], [-8.64, -6.11, 19.92], [-6.48, -4.58, 19.92], [-6.48, -3.06, 22.08], [-8.64, -1.53, 22.08], [-8.68, -6.15, 24.26], [-6.51, -4.61, 24.22], [-6.51, -3.1, 26.38], [-8.64, -1.52, 26.33], [-8.6, -5.64, 28.39], [-6.4, -4.22, 28.72], [-8.64, 0.48, 7.51], [-6.48, 1.69, 6.78], [-6.48, 3.07, 9.0], [-8.64, 4.6, 9.17], [-8.64, 0.04, 11.33], [-6.48, 1.57, 11.24], [-6.48, 3.06, 13.43], [-8.64, 4.58, 13.43], [-8.64, -0.0, 15.6], [-6.48, 1.53, 15.6], [-6.48, 3.06, 17.76], [-8.64, 4.58, 17.76], [-8.64, -0.0, 19.92], [-6.48, 1.53, 19.92], [-6.48, 3.06, 22.08], [-8.64, 4.58, 22.08], [-8.59, 0.05, 24.2], [-6.44, 1.58, 24.29], [-6.43, 2.98, 26.57], [-8.58, 4.52, 26.39], [-8.33, -0.13, 28.53], [-6.42, 1.59, 28.8], [-4.32, -5.63, 7.51], [-2.15, -4.42, 6.78], [-2.16, -3.04, 9.0], [-4.32, -1.51, 9.17], [-4.32, -6.07, 11.33], [-2.16, -4.54, 11.24], [-2.16, -3.06, 13.43], [-4.32, -1.53, 13.43], [-4.32, -6.11, 15.6], [-2.16, -4.58, 15.6], [-2.16, -3.06, 17.76], [-4.32, -1.53, 17.76], [-4.32, -6.11, 19.92], [-2.16, -4.58, 19.92], [-2.16, -3.06, 22.08], [-4.32, -1.53, 22.08], [-4.3, -6.04, 24.16], [-2.13, -4.54, 24.29], [-2.13, -3.03, 26.49], [-4.31, -1.59, 26.3], [-4.57, -5.93, 28.2], [-2.08, -4.79, 28.55], [-4.32, 0.48, 7.51], [-6.48, -10.53, 6.78], [-6.48, -9.15, 9.0], [-8.64, -7.62, 9.17], [-4.32, 0.04, 11.33], [-6.48, -10.65, 11.24], [-6.48, -9.17, 13.43], [-8.64, -7.64, 13.43], [-4.32, -0.0, 15.6], [-2.16, 1.53, 15.6], [-6.48, -9.17, 17.76], [-8.64, -7.64, 17.76], [-4.32, 0.0, 19.92], [-2.16, 1.53, 19.92], [-6.48, -9.17, 22.08], [-8.64, -7.64, 22.08], [-4.3, 0.02, 24.18], [-6.47, -10.69, 24.22], [-6.53, -9.07, 26.3], [-8.67, -7.53, 26.52], [-4.33, 0.36, 27.97], [-6.48, -10.58, 28.42], [-4.32, -11.74, 7.51], [-10.8, -4.42, 6.78], [-10.8, -3.04, 9.0], [-4.32, -7.62, 9.17], [-4.32, -12.18, 11.33], [-10.8, -4.54, 11.24], [-10.8, -3.06, 13.43], [-4.32, -7.64, 13.43], [0.0, 0.0, 15.6], [-10.8, -4.58, 15.6], [-10.8, -3.06, 17.76], [-4.32, -7.64, 17.76], [-8.64, 6.11, 19.92], [-10.8, -4.58, 19.92], [-10.8, -3.06, 22.08], [-4.32, -7.64, 22.08], [-8.64, 6.09, 24.24], [-10.82, -4.58, 24.23], [-10.8, -3.07, 26.4], [-4.32, -7.62, 26.28], [-4.27, -11.94, 28.19], [-10.88, -4.32, 28.65], [-5.26, -7.68, 43.62], [-6.32, -5.99, 42.07], [-2.27, -2.29, 41.09], [-5.29, -5.14, 39.9], [-6.64, -7.24, 38.85], [-1.69, -4.6, 37.77], [-4.99, -6.88, 36.68], [-7.02, -5.36, 35.66], [-2.28, -2.68, 34.5], [-5.44, -4.88, 33.39], [-6.95, -6.63, 32.4], [-3.0, -4.48, 31.05], [-4.4, -11.35, 43.62], [-5.45, -9.66, 42.07], [-10.05, 0.16, 41.09], [-4.42, -8.81, 39.9], [-5.78, -10.91, 38.85], [-9.47, -2.16, 37.77], [-4.13, -10.54, 36.68], [-6.2, -9.08, 35.76], [-9.91, -0.2, 34.49], [-4.08, -9.29, 32.03], [-5.28, -11.42, 32.5], [-9.2, -1.64, 30.85], [-6.12, -4.02, 43.62], [-7.18, -2.33, 42.07], [-3.13, 1.38, 41.09], [-6.15, -1.48, 39.9], [-7.51, -3.58, 38.85], [-2.55, -0.94, 37.77], [-5.85, -3.21, 36.68], [-7.87, -1.72, 35.71], [-2.79, 1.0, 34.27], [-6.16, -1.19, 33.3], [-7.57, -3.33, 32.34], [-1.75, -0.8, 30.69], [-6.99, -0.35, 43.62], [-8.04, 1.34, 42.07], [-8.32, -7.17, 41.09], [-7.02, 2.19, 39.9], [-8.37, 0.09, 38.85], [-7.74, -9.49, 37.77], [-6.72, 0.46, 36.68], [-8.84, 1.94, 35.72], [-8.07, -7.71, 34.38], [-7.61, 2.38, 32.31], [-8.27, -0.05, 32.56], [-6.01, -7.97, 30.54], [-7.85, 3.32, 43.62], [-8.91, 5.01, 42.07], [-9.18, -3.51, 41.09], [-12.2, -6.37, 39.9], [-9.24, 3.76, 38.85], [-8.6, -5.82, 37.77], [-7.58, 4.12, 36.68], [-0.87, -0.49, 35.63], [-9.05, -3.71, 34.44], [-12.02, -6.43, 33.61], [-1.35, -2.87, 32.15], [-8.94, -5.58, 31.35]], "relaxed_positions_A": [[-8.64, -5.63, 7.51], [-6.48, -4.42, 6.78], [-6.48, -3.04, 9.0], [-8.64, -1.51, 9.17], [-8.64, -6.07, 11.33], [-6.48, -4.54, 11.24], [-6.48, -3.06, 13.43], [-8.64, -1.53, 13.43], [-8.64, -6.11, 15.6], [-6.48, -4.58, 15.6], [-6.48, -3.06, 17.76], [-8.64, -1.53, 17.76], [-8.64, -6.11, 19.92], [-6.48, -4.58, 19.92], [-6.48, -3.06, 22.08], [-8.64, -1.53, 22.08], [-8.67, -6.14, 24.26], [-6.5, -4.6, 24.21], [-6.49, -3.07, 26.36], [-8.61, -1.5, 26.33], [-8.56, -5.64, 28.36], [-6.36, -4.25, 28.67], [-8.64, 0.48, 7.51], [-6.48, 1.69, 6.78], [-6.48, 3.07, 9.0], [-8.64, 4.6, 9.17], [-8.64, 0.04, 11.33], [-6.48, 1.57, 11.24], [-6.48, 3.06, 13.43], [-8.64, 4.58, 13.43], [-8.64, 0.0, 15.6], [-6.48, 1.53, 15.6], [-6.48, 3.06, 17.76], [-8.64, 4.58, 17.76], [-8.64, 0.0, 19.92], [-6.48, 1.53, 19.92], [-6.48, 3.06, 22.08], [-8.64, 4.58, 22.08], [-8.6, 0.05, 24.2], [-6.44, 1.58, 24.28], [-6.41, 2.96, 26.58], [-8.57, 4.5, 26.37], [-8.39, -0.07, 28.54], [-6.39, 1.57, 28.8], [-4.32, -5.63, 7.51], [-2.15, -4.42, 6.78], [-2.16, -3.04, 9.0], [-4.32, -1.51, 9.17], [-4.32, -6.07, 11.33], [-2.16, -4.54, 11.24], [-2.16, -3.06, 13.43], [-4.32, -1.53, 13.43], [-4.32, -6.11, 15.6], [-2.16, -4.58, 15.6], [-2.16, -3.06, 17.76], [-4.32, -1.53, 17.76], [-4.32, -6.11, 19.92], [-2.16, -4.58, 19.92], [-2.16, -3.06, 22.08], [-4.32, -1.53, 22.08], [-4.29, -6.04, 24.17], [-2.13, -4.54, 24.27], [-2.11, -3.08, 26.5], [-4.27, -1.59, 26.3], [-4.44, -5.85, 28.11], [-2.06, -4.73, 28.59], [-4.32, 0.48, 7.51], [-6.48, -10.53, 6.78], [-6.48, -9.15, 9.0], [-8.64, -7.62, 9.17], [-4.32, 0.04, 11.33], [-6.48, -10.65, 11.24], [-6.48, -9.17, 13.43], [-8.64, -7.64, 13.43], [-4.32, 0.0, 15.6], [-2.16, 1.53, 15.6], [-6.48, -9.17, 17.76], [-8.64, -7.64, 17.76], [-4.32, 0.0, 19.92], [-2.16, 1.53, 19.92], [-6.48, -9.17, 22.08], [-8.64, -7.64, 22.08], [-4.3, 0.02, 24.19], [-6.46, -10.69, 24.22], [-6.52, -9.08, 26.32], [-8.66, -7.55, 26.51], [-4.3, 0.33, 28.02], [-6.45, -10.58, 28.46], [-4.32, -11.74, 7.51], [-10.8, -4.42, 6.78], [-10.8, -3.04, 9.0], [-4.32, -7.62, 9.17], [-4.32, -12.18, 11.33], [-10.8, -4.54, 11.24], [-10.8, -3.06, 13.43], [-4.32, -7.64, 13.43], [0.0, 0.0, 15.6], [-10.8, -4.58, 15.6], [-10.8, -3.06, 17.76], [-4.32, -7.64, 17.76], [-8.64, 6.11, 19.92], [-10.8, -4.58, 19.92], [-10.8, -3.06, 22.08], [-4.32, -7.64, 22.08], [-8.63, 6.09, 24.24], [-10.81, -4.58, 24.23], [-10.76, -3.05, 26.4], [-4.31, -7.64, 26.27], [-4.26, -11.9, 28.1], [-10.84, -4.36, 28.63], [-5.28, -7.68, 43.73], [-6.34, -5.99, 42.18], [-2.29, -2.28, 41.21], [-5.31, -5.14, 40.02], [-6.66, -7.24, 38.96], [-1.71, -4.6, 37.88], [-5.01, -6.87, 36.79], [-7.06, -5.36, 35.8], [-2.32, -2.66, 34.65], [-5.32, -4.84, 33.46], [-6.85, -6.59, 32.43], [-3.29, -4.62, 31.19], [-4.42, -11.34, 43.73], [-5.47, -9.65, 42.18], [-10.07, 0.16, 41.21], [-4.45, -8.81, 40.02], [-5.8, -10.91, 38.96], [-9.49, -2.15, 37.88], [-4.15, -10.54, 36.79], [-6.19, -9.07, 35.85], [-9.9, -0.26, 34.53], [-4.11, -9.44, 31.96], [-5.34, -11.53, 32.55], [-9.23, -1.67, 30.83], [-6.15, -4.01, 43.73], [-7.2, -2.32, 42.18], [-3.15, 1.38, 41.21], [-6.18, -1.47, 40.02], [-7.53, -3.57, 38.96], [-2.58, -0.93, 37.88], [-5.88, -3.21, 36.79], [-7.9, -1.69, 35.81], [-2.8, 1.01, 34.36], [-6.16, -1.06, 33.28], [-7.51, -3.26, 32.32], [-1.9, -0.9, 30.76], [-7.01, -0.34, 43.73], [-8.07, 1.34, 42.18], [-8.34, -7.17, 41.21], [-7.04, 2.19, 40.02], [-8.39, 0.09, 38.96], [-7.76, -9.49, 37.88], [-6.74, 0.46, 36.79], [-8.86, 1.95, 35.79], [-8.01, -7.65, 34.42], [-7.88, 2.38, 32.11], [-8.33, -0.05, 32.54], [-5.98, -7.97, 30.55], [-7.87, 3.32, 43.73], [-8.93, 5.01, 42.18], [-9.2, -3.5, 41.21], [-12.22, -6.36, 40.02], [-9.26, 3.76, 38.96], [-8.63, -5.82, 37.88], [-7.6, 4.13, 36.79], [-0.89, -0.49, 35.72], [-8.96, -3.71, 34.48], [-12.03, -6.46, 33.68], [-1.65, -2.98, 32.23], [-8.85, -5.55, 31.35]], "largest_force_eV_per_A": 0.037}, "notes_on_the_results": {"warnings": ["The joined cell has rearranged, moving an atom of Te in SiTe₂ by 2.5 Å, and another search could end elsewhere.", "Alone, the slab of SiTe₂ has rearranged, moving an atom of Te by 2.6 Å, much as in the joined cell. Its bare levels are that slab's, and the work is measured against it.", "In the joined cell, through much of the slab of SiTe₂, some distances between neighbours have changed by about 0.3 Å beyond any strain, so it may no longer have the structure that is named."]}, "run_times": ["structure search with the learned potential PET-MAD and D3 (170 atoms): 490 s on 16 vCPUs (AMD EPYC).", "r²SCAN+rVV10 potentials and edges of a bulk crystal in our DFT code (2 atoms): 6 s on 16 vCPUs (Intel Xeon).", "HSE06 band edges of a bulk crystal in our DFT code (2 atoms): 11 s on 16 vCPUs (Intel Xeon).", "r²SCAN+rVV10 relaxation of a slab in our DFT code, 3 runs (60 to 170 atoms): 135 to 2,518 s each on 16 vCPUs (Intel Xeon).", "r²SCAN+rVV10 single point of a slab in our DFT code (170 atoms): 536 s on 60 vCPUs (Intel Xeon).", "r²SCAN+rVV10 single point of a slab in our DFT code, 2 runs (60 to 110 atoms): 139 to 487 s each on 16 vCPUs (Intel Xeon)."]}